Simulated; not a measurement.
{"formula": "RbLaTe2O8", "space_group": "C2/c", "property": "orbital make-up of the electronic states", "method": {"name": "r²SCAN, with Löwdin's projections of the states", "program": "our DFT code", "known_error": "In our tests on 61 crystals, our DFT code and VASP agreed within 0.05 eV on a centre and 1 point on a share nine times in ten, but another choice of orbitals often changes a share by 10 to 60% of itself, and typically moves a centre by 0.1 eV, or by 0.3 for an early metal's d and 0.7 for a metal's p."}, "notes": ["Our DFT code projects the states on free atoms' orbitals, made orthogonal by Löwdin's method, and our own script averages over energy, so counts and shares are approximate.", "A shell's centre is the mean energy of the middle 80% of its filled states, over all its element's atoms, and its marks are the means around their 10% and 90% points. Its count includes its share of the bonds, so a formally empty shell has one too.", "What a shell has below the lowest energy that is counted, as in the 2s bands of N, O and F, is left out, so its count can be short.", "Energies are from the valence-band top, and states are counted down to −12 eV, or −17 for Rb 4p and Te 5s. A shell may have gaps between its marks, so its centre is a mean and needn't be a level. Weight in a distant band can pull a mark far out, and the centre too.", "The shares of the highest filled and the lowest empty state are means over any states that are degenerate with them. Those within 0.3 eV can differ, since a flatter band nearby can outweigh that state.", "The rest of the states lies in shells that aren't named, such as most elements' outer s, or in no orbital, as between the atoms. Most metals' empty p shells aren't projected on, so their neighbours' counts and shares take in part of that weight.", "The d shell of La is wide enough to take in part of the neighbours' states, so its weight in the filled states can be too high.", "The f shell of La is empty in the free atom, so its count is mixed in from other states, and its weight in the filled states depends much on the projection.", "These states are calculated without spin–orbit coupling, which would split Rb 4p and Te 5p.", "The remaining notes are on the crystal's structure and ground state.", "The gap in r²SCAN is typically 20 to 30% too narrow, by our tests."], "structure": {"cell": {"a": 10.879, "b": 11.135, "c": 7.33, "beta": 128.99}, "sites": [["Rb", "4e", 0, 0.2016, 0.25], ["La", "4e", 0, 0.7886, 0.25], ["Te", "8f", 0.1862, 0.4887, 0.6929], ["O", "8f", 0.0222, 0.3947, 0.9732], ["O", "8f", 0.1369, 0.0801, 0.6889], ["O", "8f", 0.179, 0.4347, 0.4297], ["O", "8f", 0.229, 0.157, 0.1511]], "relaxed_in": "r²SCAN", "starting_structure": "a guess, made by putting other elements into another crystal's structure, and relaxing or resizing it with learned potentials"}, "values": {"filled_shells": {"Rb 4p": {"electrons_per_atom": 6.0, "centre_eV": -8.15, "lower_mark_eV": -8.3, "upper_mark_eV": -7.8}, "La 5d": {"electrons_per_atom": 1.1, "centre_eV": -2.65, "lower_mark_eV": -6.2, "upper_mark_eV": -0.8}, "La 4f": {"electrons_per_atom": 0.2, "centre_eV": -1.6, "lower_mark_eV": -4.9, "upper_mark_eV": -0.3}, "Te 5s": {"electrons_per_atom": 0.7, "centre_eV": -9.32, "lower_mark_eV": -11.4, "upper_mark_eV": -6.6}, "Te 5p": {"electrons_per_atom": 1.3, "centre_eV": -5.09, "lower_mark_eV": -7.5, "upper_mark_eV": -3.0}, "O 2p": {"electrons_per_atom": 4.9, "centre_eV": -2.02, "lower_mark_eV": -5.7, "upper_mark_eV": -0.4}}, "shares_within_0.3_eV_of_the_valence_band_top_percent": {"O 2p": 96, "La 5d": 1, "La 4f": 1, "the rest": 2}, "shares_within_0.3_eV_of_the_conduction_band_bottom_percent": {"O 2p": 43, "Te 5s": 28, "La 5d": 1, "La 4f": 1, "Te 5p": 1, "the rest": 25}, "shares_of_the_highest_filled_state_percent": {"O 2p": 97, "La 5d": 1, "La 4f": 1, "the rest": 2}, "shares_of_the_lowest_empty_state_percent": {"O 2p": 40, "Te 5s": 27, "La 5d": 1, "Te 5p": 1, "La 4f": 1, "the rest": 31}}, "ground_state": {"method": "r²SCAN", "program": "our DFT code", "energy_above_hull_meV_per_atom": 0, "magnetic_order": "none"}, "notes_on_the_results": {"notes": ["The highest energy at which Rb 4p holds most of the states is −7.87 eV, with no empty range between that and the next filled states."]}, "run_times": {"this_property": ["Our DFT code, r²SCAN single point with density of states (24 atoms, 80 k-points, 810-point k-mesh for the density of states): 2.3 min on 16 vCPUs (Intel Xeon)."]}}